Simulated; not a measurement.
{"property": "energy of slip along a plane", "host": "BN", "host_structure": "wurtzite", "slip": "slip by 1/3[-1 2 -1 0] on (1 0 -1 0)", "series": ["The slip by 1/3[-1 2 -1 0] on (1 0 -1 0) in wurtzite crystals", "Slip in wurtzite BN"], "definition": "It's the generalised stacking-fault energy: the excess over the perfect crystal, for each unit of area, as the crystal above a plane slips on that below. Its highest value is the unstable fault energy, and isn't a dislocation's Peierls barrier. On the straight path the atoms and the cell relax only along the normal. Its second half mirrors its first. On the free path they also relax sideways, at right angles to the vector. No atom relaxes along the vector, and the plane keeps its smallest cell, so a lower route may exist. Where the plane has unlike gaps between its layers of atoms, the curve is for one of them, which the structure shows.", "method": "r²SCAN, with plane waves and PAW, in a leaning periodic cell of 40 atoms with no vacuum, and one slip plane in its 22 Å. The learned potential PET-MAD mapped 99 shifts, up to 0.9 Å to either side of the straight path. Its lowest route gave the free path's starts. The plane waves faded out smoothly about a cutoff of 510 eV, with Gaussian smearing of 0.05 eV, and energies are taken to zero width. It was relaxed on 11×7×1 (generalised) k-points, and its energy is on 18×11×1. The DFT code's search for lower electronic states ran on each final structure, and included magnetic ones. HSE06, PBEsol and LDA repeated the highest points as single points on r²SCAN's structures, at 480, 480 and 480 eV. The structures were scaled by 0.999 for PBEsol and 0.992 for LDA, which brings the pure host to that functional's own volume. HSE06 took the coarser mesh, and its energies add r²SCAN's change from that to the finer one. There is no spin–orbit coupling, and no vibration or temperature. Neighbours are listed out to 1.90 Å, or to 1.22 times the nearest one's distance if that is more.", "known_errors": "The energy of slip hasn't been checked against measurements. Cells half as long again moved six curves' tops by 0.3% on average. A search on a wider grid, with about four times the points, found no lower unbroken path for any of 20 curves drawn at random.", "doubts": ["Some of these results are doubtful; see the notes after them."], "geometry_r2SCAN": {"vector_in_the_printed_cells_ang": [-2.544, 0.0, 0.0], "its_length_ang": 2.544, "gap_between_the_atomic_planes_ang": 1.469}, "straight_path": {"highest_energy_mJ_per_m2": {"r2SCAN": 5782, "HSE06": 6114, "PBEsol": 5940, "LDA": 6244}, "agreement": "The methods agree on the sign. They span 462, or 8% of their mean size.", "its_share_of_the_vector": 0.5, "steepest_slope_r2SCAN_GPa": 91.83, "curve_r2SCAN": {"share_of_the_vector": [0.1, 0.2, 0.3, 0.4, 0.5], "energy_mJ_per_m2": [635, 2406, 4657, 5689, 5782], "restoring_stress_GPa": [49.2, 86.29, 78.75, 9.44, 0.0], "expansion_along_the_normal_ang": [0.02, 0.07, 0.2, 0.69, 0.83], "gap_on_the_mesh_eV": [5.81, 5.34, 3.55, 2.68, 2.71], "shortest_distance_across_the_plane_ang": ["B–N 1.59", "N–B 1.68", "B–N 1.92", "B–N 2.58", "B–N 2.82"]}, "at_the_highest_point_r2SCAN": {"on_the_coarser_mesh_mJ_per_m2": 5782, "nearest_inequivalent_atoms": [{"element": "B", "height_ang": -1.36, "neighbours_ang": "2 N at 1.473, 1 N at 1.582", "bader_charge_e": 2.24}, {"element": "N", "height_ang": -1.23, "neighbours_ang": "2 B at 1.511, 1 B at 1.582", "bader_charge_e": -2.18}, {"element": "N", "height_ang": 1.1, "neighbours_ang": "2 B at 1.511, 1 B at 1.582", "bader_charge_e": -2.18}, {"element": "B", "height_ang": 1.23, "neighbours_ang": "2 N at 1.473, 1 N at 1.582", "bader_charge_e": 2.24}, {"element": "B", "height_ang": 1.72, "neighbours_ang": "2 N at 1.511, 1 N at 1.577, 1 N at 1.661", "bader_charge_e": 2.27}, {"element": "N", "height_ang": 1.75, "neighbours_ang": "2 B at 1.473, 1 B at 1.577, 1 B at 1.643", "bader_charge_e": -2.34}], "cell_ang": [[2.544, 0.0, 0.0], [0.0, 4.208, 0.0], [-1.272, 0.0, 22.857]], "atoms_ang": ["B 0.000 4.203 0.321", "N 0.000 2.627 0.322", "B 1.272 2.099 1.056", "N 1.272 0.523 1.054", "B 1.272 4.203 2.523", "N 1.272 2.627 2.526", "B 0.000 2.099 3.259", "N 0.000 0.523 3.256", "B 0.000 4.203 4.727", "N 0.000 2.627 4.732", "B 1.272 2.099 5.459", "N 1.272 0.523 5.456", "B 1.272 4.203 6.941", "N 1.272 2.627 6.944", "B 0.000 2.099 7.640", "N 0.000 0.523 7.654", "B 0.000 4.203 9.229", "N 0.000 2.627 9.196", "B 1.272 2.099 9.720", "N 1.272 0.523 9.850", "B 0.000 4.203 12.311", "N 0.000 2.627 12.181", "B 1.272 2.099 12.802", "N 1.272 0.523 12.835", "B 1.272 4.203 14.390", "N 1.272 2.627 14.377", "B 0.000 2.099 15.090", "N 0.000 0.523 15.087", "B 0.000 4.203 16.572", "N 0.000 2.627 16.575", "B 1.272 2.099 17.303", "N 1.272 0.523 17.299", "B 1.272 4.203 18.772", "N 1.272 2.627 18.775", "B 0.000 2.099 19.507", "N 0.000 0.523 19.505", "B 0.000 4.203 20.975", "N 0.000 2.627 20.977", "B 1.272 2.099 21.710", "N 1.272 0.523 21.709"]}}, "free_path": {"highest_energy_mJ_per_m2": {"r2SCAN": 4050, "HSE06": 4270, "PBEsol": 4376, "LDA": 4725}, "agreement": "The methods agree on the sign. They span 675, or 15% of their mean size.", "its_share_of_the_vector": 0.5, "curve_r2SCAN": {"share_of_the_vector": [0.1, 0.2, 0.3, 0.4, 0.5, 0.6, 0.7, 0.8, 0.9], "energy_mJ_per_m2": [635, 2399, 3997, 4038, 4050, 4038, 3997, 2399, 635], "restoring_stress_GPa": [49.18, 85.39, 2.67, 0.92, 0.0, -0.92, -2.67, -85.39, -49.18], "expansion_along_the_normal_ang": [0.01, 0.07, 0.94, 1.08, 1.11, 1.08, 0.94, 0.07, 0.01], "move_to_the_side_ang": [0.0, 0.0, -0.01, 0.0, -0.01, 0.0, -0.01, 0.0, 0.0], "gap_on_the_mesh_eV": [5.8, 5.28, 3.9, 3.96, 3.98, 3.96, 3.9, 5.28, 5.8], "shortest_distance_across_the_plane_ang": ["B–N 1.59", "B–N 1.69", "N–B 2.86", "N–B 3.07", "N–B 3.20", "N–B 3.07", "N–B 2.86", "B–N 1.69", "B–N 1.59"]}, "at_the_highest_point_r2SCAN": {"on_the_coarser_mesh_mJ_per_m2": 4050, "nearest_inequivalent_atoms": [{"element": "B", "height_ang": -1.59, "neighbours_ang": "1 N at 1.395, 2 N at 1.503", "bader_charge_e": 2.27}, {"element": "N", "height_ang": -1.42, "neighbours_ang": "1 B at 1.395, 2 B at 1.511", "bader_charge_e": -2.26}, {"element": "N", "height_ang": 1.25, "neighbours_ang": "1 B at 1.395, 2 B at 1.511", "bader_charge_e": -2.26}, {"element": "B", "height_ang": 1.42, "neighbours_ang": "1 N at 1.395, 2 N at 1.503", "bader_charge_e": 2.27}, {"element": "B", "height_ang": 1.84, "neighbours_ang": "2 N at 1.511, 1 N at 1.578, 1 N at 1.664", "bader_charge_e": 2.28}, {"element": "N", "height_ang": 1.85, "neighbours_ang": "2 B at 1.503, 1 B at 1.578, 1 B at 1.682", "bader_charge_e": -2.28}], "cell_ang": [[2.544, 0.0, 0.0], [0.0, 4.208, 0.0], [-1.272, 0.007, 23.145]], "atoms_ang": ["B 0.000 4.200 0.183", "N 0.000 2.624 0.184", "B 1.272 2.096 0.918", "N 1.272 0.520 0.916", "B 1.272 4.201 2.385", "N 1.272 2.624 2.387", "B 0.000 2.096 3.121", "N 0.000 0.520 3.119", "B 0.000 4.203 4.589", "N 0.000 2.625 4.593", "B 1.272 2.093 5.321", "N 1.272 0.521 5.319", "B 1.272 4.210 6.803", "N 1.272 2.626 6.805", "B 0.000 2.077 7.501", "N 0.000 0.523 7.515", "B 0.000 4.228 9.102", "N 0.000 2.650 9.082", "B 1.272 1.976 9.515", "N 1.272 0.592 9.682", "B 0.000 4.086 12.527", "N 0.000 2.702 12.359", "B 1.272 2.131 12.940", "N 1.272 0.553 12.959", "B 1.272 4.188 14.540", "N 1.272 2.633 14.526", "B 0.000 2.113 15.239", "N 0.000 0.529 15.236", "B 0.000 4.204 16.720", "N 0.000 2.631 16.723", "B 1.272 2.106 17.453", "N 1.272 0.528 17.449", "B 1.272 4.207 18.921", "N 1.272 2.631 18.923", "B 0.000 2.104 19.656", "N 0.000 0.527 19.654", "B 0.000 4.207 21.124", "N 0.000 2.631 21.125", "B 1.272 2.104 21.859", "N 1.272 0.527 21.858"]}}, "perfect_crystal_r2SCAN": {"space_group": "P6_3mc (186)", "unstrained_cell_to_which_the_indices_refer": {"a_ang": 2.544, "b_ang": 2.544, "c_ang": 4.208, "alpha": 90.0, "beta": 90.0, "gamma": 120.0}, "bulk_modulus_at_fixed_shape_and_sites_GPa": 391, "unstrained_gap_eV": 5.74, "atoms": [{"element": "B", "neighbours_ang": "3 N at 1.561, 1 N at 1.576", "bader_charge_e": 2.26}, {"element": "N", "neighbours_ang": "3 B at 1.561, 1 B at 1.576", "bader_charge_e": -2.26}]}, "notes_on_the_results": {"doubts": ["The free path has a cusp or a jump between two of its points, so its true top may lie between them."]}, "run_times": ["r²SCAN relaxation of the perfect crystal, in the DFT code (4 atoms): 9 s on 8 vCPUs (AMD EPYC).", "a search of paths of slip on the learned potential PET-MAD (24 atoms): 62 s on 16 vCPUs (AMD EPYC).", "r²SCAN single points of the perfect crystal, in the DFT code (40 atoms): 182 s on 8 vCPUs (Intel Xeon).", "r²SCAN relaxations and single points along a slip, in the DFT code, 14 runs (40 atoms): 75 to 443 s each on 16 vCPUs (AMD EPYC, AMD EPYC 9755, Intel Xeon, Intel Xeon Platinum 8488C).", "HSE06 single points on r²SCAN's structures, in the DFT code (40 atoms): 367 s on 16 vCPUs (Intel Xeon).", "PBEsol search for the perfect crystal's volume, in the DFT code (4 atoms): 8 s on 8 vCPUs (Intel Xeon).", "PBEsol single points on r²SCAN's structures, in the DFT code (40 atoms): 107 s on 16 vCPUs (AMD EPYC).", "LDA search for the perfect crystal's volume, in the DFT code (4 atoms): 10 s on 8 vCPUs (Intel Xeon).", "LDA single points on r²SCAN's structures, in the DFT code (40 atoms): 232 s on 16 vCPUs (Intel Xeon)."]}